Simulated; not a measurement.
{"reaction": "NbI5 + AlH3 → NbHI4 + AlH2I", "what": "Exchange of ligands in the gas: I on Nb changes places with H on the Al of AlH3.", "about": "One reaction of two uncharged molecules in the gas. The first is a precursor for atomic layer or chemical vapour deposition, a fragment of one or the product of its earlier exchanges, and the other a co-reactant, etchant, by-product or radical that it may meet. Such reactions run where doses overlap, and are only analogues of those on a surface. The reaction was listed by rule, so the same pair may react faster in another way, and its molecules may never have been made. Each is taken as a monomer, though some, such as BH3 and many of Al's, dimerise. Formulas show which atoms are joined, and no multiple bonds.", "method": {"program": "PySCF 2.15.1, in Gaussian basis sets with density fitting. Elements beyond Kr have scalar-relativistic core potentials, and lighter ones no relativity.", "search": "The learned potential OrbMol-v2 searched each molecule's shapes, conformers and spins. It sought the path from random guesses with the bonds half made, and by drawing the free molecules together, and followed each saddle down on both sides. Isomers of one complex are taken to interconvert freely.", "structures": "The lowest few forms of each molecule and the lowest path's saddles were relaxed in ωB97X-D3(BJ), in def2-TZVP with def2-SVP on C and H. So were that path's intermediates, and the reactants' complex and the deepest one where the potential binds them by over 34 kJ/mol, in one whole spin. That functional also gave the harmonic vibrations (by finite differences), the dipoles, the Mayer bond orders and the Hirshfeld charges, whose free atoms are spherical, spin-restricted Hartree–Fock ones.", "energies": "Single points on those structures in def2-TZVPD, with no counterpoise correction. ωB97M-V is the main method, and each molecule has the spin that is lowest in it. Open shells are unrestricted, and so is a singlet saddle, pair's complex or molecule with a partly filled d shell, where ωB97X-D3(BJ) finds that lower. Those states were tested for stability only in that functional, from which the others start. The d⁰ molecules of Cr, Ru and Os were tested too, unless a doubt says otherwise, but are taken as open shells only where all four functionals prefer that by 8 kJ/mol or more, since exact exchange favours it. Other singlet molecules are restricted and untested. r²SCAN has no exact exchange, and usually puts barriers too low. Spin–orbit coupling is left out, but for the levels of free O, OH and halogen atoms, which are from separate first-order PBE0 runs in our DFT code.", "CCSD(T)": "On restricted Hartree–Fock orbitals with a frozen core, in def2-TZVPP, plus MP2's change on going to def2-QZVPP. It isn't extrapolated to a complete basis. Transition metals' outer s and p shells, and the d shells of Ga to Br and In to I, are correlated in these valence bases with no counterpoise correction, which overbinds their saddles and complexes (by up to 26 kJ/mol, or 39%, in a few tests in MP2).", "thermal_terms": "Ideal gases at 1 bar, of rigid rotors with unscaled harmonic vibrations, each in one conformer. The entropy of modes under about 100 cm⁻¹ is damped by Grimme's formula. All the methods share these terms."}, "known_errors": ["Against measurements on small molecules, ωB97M-V missed three of our five marks. Its reaction enthalpies are off by 7 kJ/mol on average (8%) in 27 cases with no transition metal, which passed, and by 20 (24%) in 14 with one, which missed. Its 16 rates of abstraction are off threefold on average, which passed. Its 12 other rates are off twentyfold, and their changes between like cases by 106%, which missed. The worst are its only two of transition metals: Ti(NMe2)4 with NH3 is ten million times too slow, for no known reason, and Fe(CO)4 with H2, which changes spin, 20,000 times too fast. Its 20 activation energies are off by 7 kJ/mol (42%), which missed. In that order CCSD(T), which lacks that Ti case, is off by 6%, 16%, elevenfold, eightfold and 21%. Four more cases have no calculated rate. Nearly all the rates are of silanes and germanes, and none is of Mo, W, Ru, Rh or Ir, nor of an exchange between centres, a silylation, an addition to an oxo or a transfer of O.", "In 47 random cases with a rate, most of them small, a separate search from other random starts gave one over ten times higher in 1 (2%), by 300,000 times, and over ten times lower in 2.", "DFT refines only the potential's lowest saddle for a stage, unless that fails. "], "molecules": {"NbI5": {"spin": "singlet", "reacting_bonds": ["Nb–I 2.60 Å, order 1.27"], "charges_e": ["Nb +0.46"], "dipole_D": 0.14, "symmetry_number": 6}, "AlH3": {"spin": "singlet", "reacting_bonds": ["Al–H 1.59 Å, order 0.95"], "charges_e": ["Al +0.49"], "dipole_D": 0.0, "symmetry_number": 6}, "NbHI4": {"spin": "singlet", "reacting_bonds": ["Nb–H 1.69 Å, order 0.92"], "charges_e": ["Nb +0.45"], "dipole_D": 0.61, "symmetry_number": 2}, "AlH2I": {"spin": "singlet", "reacting_bonds": ["Al–I 2.45 Å, order 1.20"], "charges_e": ["Al +0.46"], "dipole_D": 1.02, "symmetry_number": 2}}, "reaction_enthalpy_at_298_K_kJ_mol": {"ωB97M-V": -81.9, "PW6B95-D3(BJ)": -59.3, "PBE0-D3(BJ)": -68.8, "r²SCAN-D4": -69.3, "CCSD(T)": -65.9, "range": "22.6 kJ/mol, 33% of their mean size", "signs": "agree"}, "of_which_zero_point_kJ_mol": 7.1, "reaction_entropy_at_298_K_J_mol_K": 24.9, "ωB97M-V_reaction_free_energy_at_1_bar_kJ_mol": {"100 °C": -91.6, "200 °C": -94.6, "300 °C": -97.6, "400 °C": -100.7}, "paths": [{"whole_spin": "singlet", "tries": 64, "path": "The lowest found, which DFT didn't confirm whole, so it has no rate. A lower one may exist.", "stages": [{"no_way_in": "The potential has a fall into the products' complex, but in ωB97X-D3(BJ) that starts 133 kJ/mol above the free reactants in their lowest states, so it says nothing of their barrier."}], "lowest_complexes_found": [{"what": "the products' complex", "enthalpy_over_the_free_reactants_at_298_K_kJ_mol": {"ωB97M-V": -194.8, "PW6B95-D3(BJ)": -182.4, "PBE0-D3(BJ)": -189.4, "r²SCAN-D4": -173.9, "range": "20.9 kJ/mol, 11% of their mean size", "signs": "agree"}, "entropy_at_298_K_J_mol_K": -141.3, "parting": ["Nb–I 4.59 Å, order 0.00", "Al–H 2.52 Å, order 0.03"], "forming": ["Nb–H 1.71 Å, order 0.88", "Al–I 2.46 Å, order 1.17"], "other_bonds_between_the_two": ["Nb–Al 3.04 Å, order 0.29", "Nb–H 1.84 Å, order 0.49", "I–Al 2.57 Å, order 0.71"], "charge_on_the_first_reactants_atoms_e": 0.08}, {"what": "the reactants' complex", "enthalpy_over_the_free_reactants_at_298_K_kJ_mol": {"ωB97M-V": -39.6, "PW6B95-D3(BJ)": -48.5, "PBE0-D3(BJ)": -47.9, "r²SCAN-D4": -42.4, "range": "8.9 kJ/mol, 20% of their mean size", "signs": "agree"}, "entropy_at_298_K_J_mol_K": -129.8, "parting": ["Nb–I 2.75 Å, order 0.94", "Al–H 1.60 Å, order 0.94"], "forming": ["Nb–H 3.90 Å, order 0.00", "Al–I 2.76 Å, order 0.44"], "charge_on_the_first_reactants_atoms_e": 0.33}]}], "run_times": ["search over shapes, conformers and spins, with the learned potential OrbMol-v2, 4 runs (4 to 6 atoms): 10 to 17 s each on 4 vCPUs (AMD EPYC, Intel Xeon).", "ωB97X-D3(BJ) relaxations and vibrations, and single points in four functionals, in PySCF, 2 runs (6 atoms): 525 to 2,190 s each on 8 vCPUs (AMD EPYC).", "ωB97X-D3(BJ) relaxations and vibrations, and single points in four functionals, in PySCF, 2 runs (4 atoms): 15 to 39 s each on 4 vCPUs (AMD EPYC).", "search for a reaction's path, with the learned potential OrbMol-v2 (10 atoms): 119 s on 16 vCPUs (Intel Xeon).", "ωB97X-D3(BJ) single points along a path, in PySCF (10 atoms): 1,007 s on 16 vCPUs (AMD EPYC).", "ωB97X-D3(BJ) relaxation of a complex, its vibrations, and single points in four functionals, in PySCF, 2 runs (10 atoms): 1,658 to 1,853 s each on 16 vCPUs (AMD EPYC, Intel Xeon).", "CCSD(T) in a triple-zeta basis, and MP2 in that and a quadruple-zeta one, in PySCF (6 atoms): 2,899 s on 32 vCPUs (AMD EPYC).", "CCSD(T) in a triple-zeta basis, and MP2 in that and a quadruple-zeta one, in PySCF, 2 runs (4 atoms): 7 to 31 s each on 4 vCPUs (AMD EPYC).", "CCSD(T) in a triple-zeta basis, and MP2 in that and a quadruple-zeta one, in PySCF (6 atoms): 1,899 s on 16 vCPUs (Intel Xeon)."]}